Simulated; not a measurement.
{"material": "Fm-3m CaTe(100) on P-3m1 CaCd₂Sb₂(10-11)", "family": "junctions of semiconductors and insulators", "design": {"substrate": "CaCd2Sb2", "film": "CaTe", "fit": 1}, "method": "One abrupt interface between two stoichiometric slabs in vacuum, at 0 K, with the film strained to the substrate. Indices are on the axes of each space group's standard setting. Each crystal was relaxed beforehand in r²SCAN+rVV10 in VASP. The learned potential PET-MAD ranked its faces and endings, and with D3 chose the arrangement, and but for magnetic metals and some other magnets set the film's thinning and inner displacements and each slab's far face, which DFT holds as they are. r²SCAN+rVV10 in our DFT code (PAW, 480 eV, dipole correction) relaxed up to 6 Å on each side of the interface, and the same atoms of each slab alone, for up to three pairs of endings. The values are those of the pair with the highest work of separation less the cost of its two cuts, which is the potential's less what the bare slabs gain in DFT. Band edges are those of the unstrained bulk crystals in HSE06, plus any spin–orbit shift from r²SCAN in VASP, lined up by the atoms' potentials in each slab's middle, and followed to the interface along any field there.", "check_against_measurements": {"summary": "The valence offsets were compared with published measurements on 103 pairs, whatever face was measured, and the conduction offsets on 40, many of them derived from measured gaps. They were 0.91 and 0.93 eV off (root mean square). Half of the valence offsets were within 0.38 eV, but 19 missed by over 1 eV, and the worst by 3.9 eV. Sorted afterwards, those with a face that is said to be made neutral by a partly filled plane, or with a warning of a field, did no better than predicting no change, and those with a gap of over 6 eV were about 1.2 eV off. The work and the dipole are unchecked. About a fifth of the library was added after this comparison: most of its magnets, ordered alloys and semimetals, every crystal of over 24 atoms, and those with Pr, Nd or a noble gas.", "properties": {"valence offset": {"bar": "missed, with a mean error in a change of 0.92 eV, against a bar of 0.35 and 1.76 for predicting no change", "least_change_taken_as_resolved": "0.95 eV"}, "conduction offset": {"bar": "missed, with a mean error in a change of 0.70 eV, against a bar of 0.35 and 1.42 for predicting no change", "least_change_taken_as_resolved": "0.95 eV"}}}, "known_limit": "Our DFT code often warns that a k-mesh, which is shifted off Γ, lacks the crystal's symmetry. For 107 bulk crystals with that warning, the HSE06 gaps were within 0.1 eV of VASP's. Its effect on the slabs is untested.", "warnings": ["Nothing tests how far the two crystals would react in time, or whether this interface could be grown. Other faces, endings or oxygen contents can give very different values."], "substrate": {"formula": "CaCd2Sb2", "space_group": "P-3m1", "lattice_lengths_A": [4.666, 4.666, 7.579], "face": "(10-11)", "cells_in_the_ending": 1, "outer_planes_before_relaxing": "Cd, Sb at 0.7 Å, Ca at 1.1 Å, Sb at 1.4 Å", "on_the_relaxed_bare_face": "each element's outermost atom lies at a depth of 0.0 Å for Cd, 0.0 Å for Sb and 0.6 Å for Ca", "hse06_gap_eV": 0.58, "r2scan_rvv10_gap_without_spin_orbit_coupling_eV": 0.54, "spin_orbit_coupling_included": true, "bare_ionisation_energy_eV": 3.86, "bare_electron_affinity_eV": 3.28}, "film": {"formula": "CaTe", "space_group": "Fm-3m", "lattice_lengths_A": [6.36, 6.36, 6.36], "face": "(100)", "cells_in_the_ending": 1, "outer_planes_before_relaxing": "CaTe, CaTe at 3.2 Å", "on_the_relaxed_bare_face": "each element's outermost atom lies at a depth of 0.0 Å for Te and 0.2 Å for Ca", "note": "The lattice lengths are the unstrained crystal's, and the bare levels the strained film's.", "hse06_gap_eV": 2.02, "r2scan_rvv10_gap_without_spin_orbit_coupling_eV": 1.9, "spin_orbit_coupling_included": true, "bare_ionisation_energy_eV": 4.65, "bare_electron_affinity_eV": 2.63}, "fit": "6 cells of CaTe(100) on 3 of CaCd₂Sb₂(10-11), with [01-1] along [2-1-1-3], in 120.2 Å² and 177 atoms; the film is strained by +2.5% and −3.4% in the plane and +0.4% along its normal", "values": {"valence_offset_eV": -1.19, "conduction_offset_eV": 0.25, "work_of_separation_J_per_m2": 0.55, "shortest_distance_across_A": 2.92, "interface_dipole_eV": -0.4, "alignment": "straddling (type I), with the lower conduction edge in CaCd₂Sb₂ and the higher valence edge in CaCd₂Sb₂"}, "standard_errors": {}, "definitions": {"valence_offset_eV": "The film's valence edge less the substrate's.", "conduction_offset_eV": "The film's conduction edge less the substrate's.", "work_of_separation_J_per_m2": "The energy to part the interface into two relaxed slabs, with the film still strained.", "shortest_distance_across_A": "The shortest distance between an atom of the substrate and one of the film.", "interface_dipole_eV": "How far joining raises the film's levels against the substrate's, from where a common vacuum level puts them."}, "search": ["the learned potential PET-MAD, with D3's dispersion, relaxed 32 placings, and has a work of separation of 0.59 J/m² for this one", "CaCd₂Sb₂ ends, before relaxing and in one cell of its face, in Cd, Sb at 0.7 Å, Ca at 1.1 Å, Sb at 1.4 Å", "CaTe ends, before relaxing and in one cell of its face, in CaTe, CaTe at 3.2 Å"], "other_endings": [], "bonding": "shortest distance across 2.92 Å (Te–Cd, the film's atom first); contacts within 1.17 times their covalent radii and 0.7 Å of both atoms' shortest: Te–Cd 2.5 per nm² at 2.92–3.13 Å, Ca–Sb 4.2 per nm² at 3.24–3.64 Å, Te–Ca 1.7 per nm² at 3.28–3.39 Å, Ca–Cd 1.7 per nm² at 3.36–3.48 Å, Ca–Ca 0.8 per nm² at 4.12 Å", "structure": {"cell_A": [[2.333, 8.589, 0.0], [-13.997, 0.0, 0.0], [0.0, 0.0, 56.0]], "symbols": "Cd Sb Ca Sb Cd Cd Sb Ca Sb Cd Cd Sb Ca Sb Cd Cd Sb Ca Sb Cd Cd Sb Ca Sb Cd Cd Sb Ca Sb Cd Cd Sb Ca Sb Cd Cd Sb Ca Sb Cd Cd Sb Ca Sb Cd Cd Sb Ca Sb Cd Cd Sb Ca Sb Cd Cd Sb Ca Sb Cd Cd Sb Ca Sb Cd Cd Sb Ca Sb Cd Cd Sb Ca Sb Cd Cd Sb Ca Sb Cd Cd Sb Ca Sb Cd Cd Sb Ca Sb Cd Cd Sb Ca Sb Cd Cd Sb Ca Sb Cd Cd Sb Ca Sb Cd Ca Te Ca Te Ca Te Ca Te Ca Te Ca Te Ca Te Ca Te Ca Te Ca Te Ca Te Ca Te Ca Te Ca Te Ca Te Ca Te Ca Te Ca Te Ca Te Ca Te Ca Te Ca Te Ca Te Ca Te Ca Te Ca Te Ca Te Ca Te Ca Te Ca Te Ca Te Ca Te Ca Te Ca Te Ca Te Ca Te", "substrate_atoms": 105, "positions_from_the_learned_potential_A": [[-9.33, 2.03, 7.35], [-7.0, 3.58, 7.46], [-9.34, 5.71, 8.04], [-7.0, 7.91, 8.08], [-7.0, 0.67, 9.08], [-7.0, 3.91, 10.31], [-9.33, 5.42, 11.16], [-7.0, 7.67, 11.43], [-7.0, 1.3, 11.82], [-9.33, 2.83, 12.53], [-9.33, 5.83, 13.99], [-7.0, 7.36, 14.7], [-7.0, 0.98, 15.04], [-9.33, 3.2, 15.39], [-7.0, 4.73, 16.1], [-7.0, 7.73, 17.55], [-7.0, 0.67, 18.26], [-9.33, 2.89, 18.61], [-7.0, 5.1, 18.95], [-9.33, 6.63, 19.66], [-7.0, 1.04, 21.12], [-9.33, 2.57, 21.83], [-7.0, 4.79, 22.17], [-9.33, 7.0, 22.52], [-7.0, 8.53, 23.23], [-9.33, 2.94, 24.68], [-7.03, 4.42, 25.36], [-9.35, 6.69, 25.75], [-9.32, 0.26, 26.05], [-6.99, 1.76, 26.72], [-7.08, 5.09, 28.07], [-9.41, 6.46, 29.15], [-7.02, 8.52, 29.33], [-6.99, 2.04, 29.52], [-9.16, 3.77, 30.0], [-4.67, 2.03, 7.35], [-2.34, 3.58, 7.46], [-4.67, 5.71, 8.04], [-2.34, 7.91, 8.08], [-2.34, 0.67, 9.08], [-2.33, 3.91, 10.31], [-4.67, 5.42, 11.16], [-2.33, 7.67, 11.43], [-2.33, 1.3, 11.82], [-4.67, 2.83, 12.53], [-4.67, 5.83, 13.99], [-2.33, 7.36, 14.7], [-2.33, 0.98, 15.04], [-4.67, 3.2, 15.39], [-2.33, 4.73, 16.1], [-2.33, 7.73, 17.55], [-2.33, 0.67, 18.26], [-4.67, 2.89, 18.61], [-2.33, 5.1, 18.95], [-4.67, 6.63, 19.66], [-2.33, 1.04, 21.12], [-4.67, 2.57, 21.83], [-2.33, 4.79, 22.17], [-4.67, 7.0, 22.52], [-2.33, 8.53, 23.23], [-4.67, 2.94, 24.68], [-2.34, 4.48, 25.36], [-4.67, 6.63, 25.8], [-4.62, 0.32, 26.07], [-2.27, 1.86, 26.79], [-2.3, 5.05, 28.17], [-4.79, 6.2, 29.22], [-2.47, 8.45, 29.25], [-2.09, 2.38, 29.57], [-4.62, 3.46, 29.93], [-0.0, 2.03, 7.35], [-11.67, 3.58, 7.46], [-0.0, 5.71, 8.04], [-11.67, 7.91, 8.08], [-11.67, 0.67, 9.08], [-11.66, 3.91, 10.31], [0.0, 5.42, 11.16], [-11.67, 7.67, 11.43], [-11.66, 1.3, 11.82], [0.0, 2.83, 12.53], [-0.0, 5.83, 13.99], [-11.66, 7.36, 14.7], [-11.66, 0.98, 15.04], [-0.0, 3.2, 15.39], [-11.66, 4.73, 16.1], [-11.66, 7.73, 17.55], [-11.66, 0.67, 18.26], [-0.0, 2.89, 18.61], [-11.66, 5.1, 18.95], [0.0, 6.63, 19.66], [-11.66, 1.04, 21.12], [0.0, 2.57, 21.83], [-11.66, 4.79, 22.17], [-0.0, 7.0, 22.52], [-11.66, 8.53, 23.23], [-0.0, 2.94, 24.68], [-11.67, 4.47, 25.34], [-0.0, 6.71, 25.73], [0.03, 0.33, 26.06], [-11.61, 1.82, 26.71], [-11.65, 5.14, 28.07], [0.01, 6.64, 28.97], [-13.92, 0.21, 29.33], [-11.53, 2.32, 29.5], [0.28, 4.02, 29.97], [0.07, 0.95, 48.48], [-10.04, 6.68, 48.65], [-10.04, 6.68, 45.44], [0.06, 0.95, 45.38], [0.06, 0.95, 42.23], [-10.05, 6.68, 42.23], [-10.05, 6.68, 39.03], [0.06, 0.95, 39.03], [0.08, 0.91, 35.84], [-10.05, 6.66, 35.82], [-10.0, 6.59, 32.58], [0.12, 0.79, 32.64], [1.23, 5.25, 48.48], [-11.21, 2.38, 48.65], [-11.21, 2.39, 45.44], [1.23, 5.25, 45.38], [1.23, 5.25, 42.23], [-11.21, 2.38, 42.23], [-11.21, 2.38, 39.03], [1.23, 5.25, 39.03], [1.23, 5.23, 35.86], [-11.21, 2.36, 35.87], [-11.22, 2.35, 32.71], [1.21, 5.13, 32.68], [-4.21, 2.38, 48.48], [-0.32, 8.11, 48.65], [-0.32, 8.11, 45.44], [-4.21, 2.39, 45.38], [-4.21, 2.38, 42.23], [-0.33, 8.11, 42.23], [-0.33, 8.11, 39.03], [-4.21, 2.38, 39.03], [-4.24, 2.41, 35.91], [-0.31, 8.11, 35.84], [-0.24, 8.04, 32.66], [-4.28, 2.45, 32.83], [-3.04, 6.68, 48.48], [-1.49, 3.81, 48.65], [-1.49, 3.82, 45.44], [-3.05, 6.68, 45.38], [-3.05, 6.68, 42.23], [-1.49, 3.82, 42.23], [-1.49, 3.82, 39.03], [-3.05, 6.68, 39.03], [-3.03, 6.71, 35.81], [-1.49, 3.8, 35.86], [-1.58, 3.76, 32.74], [-2.96, 6.79, 32.59], [-8.49, 3.81, 48.48], [-6.93, 0.95, 48.65], [-6.93, 0.95, 45.44], [-8.49, 3.82, 45.38], [-8.49, 3.82, 42.23], [-6.94, 0.95, 42.23], [-6.94, 0.95, 39.03], [-8.49, 3.82, 39.03], [-8.5, 3.84, 35.92], [-6.95, 0.96, 35.87], [-6.95, 1.03, 32.72], [-8.46, 3.87, 32.83], [-7.32, 8.11, 48.48], [-5.76, 5.25, 48.65], [-5.77, 5.25, 45.44], [-7.32, 8.11, 45.38], [-7.32, 8.11, 42.23], [-5.77, 5.25, 42.23], [-5.77, 5.25, 39.03], [-7.32, 8.11, 39.03], [-7.33, 8.11, 35.84], [-5.77, 5.29, 35.82], [-5.71, 5.4, 32.61], [-7.3, 8.15, 32.56]], "relaxed_positions_A": [[-9.33, 2.03, 7.35], [-7.0, 3.58, 7.46], [-9.34, 5.71, 8.04], [-7.0, 7.91, 8.08], [-7.0, 0.67, 9.08], [-7.0, 3.91, 10.31], [-9.33, 5.42, 11.16], [-7.0, 7.67, 11.43], [-7.0, 1.3, 11.82], [-9.33, 2.83, 12.53], [-9.33, 5.83, 13.99], [-7.0, 7.36, 14.7], [-7.0, 0.98, 15.04], [-9.33, 3.2, 15.39], [-7.0, 4.73, 16.1], [-7.0, 7.73, 17.55], [-7.0, 0.67, 18.26], [-9.33, 2.89, 18.61], [-7.0, 5.1, 18.95], [-9.33, 6.63, 19.66], [-7.0, 1.04, 21.12], [-9.33, 2.57, 21.83], [-7.0, 4.79, 22.17], [-9.33, 7.0, 22.52], [-7.0, 8.53, 23.23], [-9.33, 2.94, 24.68], [-7.02, 4.45, 25.37], [-9.34, 6.7, 25.75], [-9.31, 0.26, 26.06], [-6.98, 1.79, 26.69], [-7.07, 5.06, 28.11], [-9.4, 6.46, 29.17], [-7.03, 8.55, 29.32], [-6.98, 2.08, 29.5], [-9.18, 3.77, 30.01], [-4.67, 2.03, 7.35], [-2.34, 3.58, 7.46], [-4.67, 5.71, 8.04], [-2.34, 7.91, 8.08], [-2.34, 0.67, 9.08], [-2.33, 3.91, 10.31], [-4.67, 5.42, 11.16], [-2.33, 7.67, 11.43], [-2.33, 1.3, 11.82], [-4.67, 2.83, 12.53], [-4.67, 5.83, 13.99], [-2.33, 7.36, 14.7], [-2.33, 0.98, 15.04], [-4.67, 3.2, 15.39], [-2.33, 4.73, 16.1], [-2.33, 7.73, 17.55], [-2.33, 0.67, 18.26], [-4.67, 2.89, 18.61], [-2.33, 5.1, 18.95], [-4.67, 6.63, 19.66], [-2.33, 1.04, 21.12], [-4.67, 2.57, 21.83], [-2.33, 4.79, 22.17], [-4.67, 7.0, 22.52], [-2.33, 8.53, 23.23], [-4.67, 2.94, 24.68], [-2.34, 4.49, 25.37], [-4.66, 6.66, 25.79], [-4.61, 0.31, 26.07], [-2.27, 1.88, 26.78], [-2.32, 5.06, 28.18], [-4.78, 6.25, 29.23], [-2.44, 8.5, 29.24], [-2.11, 2.34, 29.59], [-4.61, 3.51, 29.93], [-0.0, 2.03, 7.35], [-11.67, 3.58, 7.46], [-0.0, 5.71, 8.04], [-11.67, 7.91, 8.08], [-11.67, 0.67, 9.08], [-11.66, 3.91, 10.31], [0.0, 5.42, 11.16], [-11.67, 7.67, 11.43], [-11.66, 1.3, 11.82], [0.0, 2.83, 12.53], [0.0, 5.83, 13.99], [-11.66, 7.36, 14.7], [-11.66, 0.98, 15.04], [0.0, 3.2, 15.39], [-11.66, 4.73, 16.1], [-11.66, 7.73, 17.55], [-11.66, 0.67, 18.26], [0.0, 2.89, 18.61], [-11.66, 5.1, 18.95], [0.0, 6.63, 19.66], [-11.66, 1.04, 21.12], [0.0, 2.57, 21.83], [-11.66, 4.79, 22.17], [0.0, 7.0, 22.52], [-11.66, 8.53, 23.23], [0.0, 2.94, 24.68], [-11.67, 4.49, 25.35], [0.01, 6.72, 25.73], [0.04, 0.33, 26.06], [-11.6, 1.85, 26.7], [-11.66, 5.14, 28.1], [-0.0, 6.63, 29.0], [-13.91, 0.18, 29.31], [-11.54, 2.32, 29.5], [0.24, 3.99, 29.94], [0.07, 0.95, 48.5], [-10.04, 6.68, 48.67], [-10.04, 6.68, 45.46], [0.06, 0.95, 45.4], [0.06, 0.95, 42.25], [-10.05, 6.68, 42.25], [-10.05, 6.68, 39.05], [0.06, 0.95, 39.05], [0.08, 0.91, 35.85], [-10.05, 6.66, 35.84], [-10.0, 6.6, 32.59], [0.11, 0.8, 32.65], [1.23, 5.24, 48.5], [-11.21, 2.38, 48.67], [-11.21, 2.38, 45.46], [1.23, 5.25, 45.4], [1.23, 5.24, 42.25], [-11.21, 2.38, 42.25], [-11.21, 2.38, 39.05], [1.23, 5.24, 39.05], [1.23, 5.22, 35.88], [-11.21, 2.36, 35.89], [-11.22, 2.35, 32.73], [1.22, 5.12, 32.69], [-4.21, 2.38, 48.5], [-0.32, 8.11, 48.67], [-0.32, 8.11, 45.46], [-4.21, 2.38, 45.4], [-4.22, 2.38, 42.25], [-0.33, 8.11, 42.25], [-0.33, 8.11, 39.05], [-4.22, 2.38, 39.05], [-4.24, 2.41, 35.93], [-0.32, 8.11, 35.86], [-0.24, 8.01, 32.68], [-4.28, 2.45, 32.84], [-3.04, 6.67, 48.5], [-1.49, 3.81, 48.67], [-1.49, 3.82, 45.46], [-3.05, 6.68, 45.4], [-3.05, 6.68, 42.25], [-1.49, 3.81, 42.25], [-1.49, 3.81, 39.05], [-3.05, 6.68, 39.05], [-3.04, 6.7, 35.84], [-1.49, 3.8, 35.89], [-1.57, 3.76, 32.77], [-2.97, 6.77, 32.63], [-8.49, 3.81, 48.5], [-6.93, 0.95, 48.67], [-6.93, 0.95, 45.46], [-8.49, 3.82, 45.4], [-8.49, 3.81, 42.25], [-6.94, 0.95, 42.25], [-6.94, 0.95, 39.05], [-8.49, 3.81, 39.05], [-8.5, 3.83, 35.94], [-6.96, 0.96, 35.89], [-6.94, 1.02, 32.73], [-8.47, 3.87, 32.84], [-7.32, 8.11, 48.5], [-5.76, 5.24, 48.67], [-5.77, 5.25, 45.46], [-7.32, 8.11, 45.4], [-7.33, 8.11, 42.25], [-5.77, 5.24, 42.25], [-5.77, 5.24, 39.05], [-7.33, 8.11, 39.05], [-7.33, 8.11, 35.84], [-5.77, 5.28, 35.85], [-5.72, 5.39, 32.64], [-7.3, 8.15, 32.57]], "largest_force_eV_per_A": 0.025}, "run_times": ["structure search with the learned potential PET-MAD and D3 (177 atoms): 131 s on 16 vCPUs (Intel Xeon).", "r²SCAN+rVV10 potentials and edges of a bulk crystal in our DFT code, 2 runs (2 to 5 atoms): 4 s each on 16 vCPUs (AMD EPYC).", "HSE06 band edges of a bulk crystal in our DFT code, 2 runs (2 to 5 atoms): 4 to 7 s each on 16 vCPUs (AMD EPYC).", "r²SCAN+rVV10 relaxation of a slab in our DFT code, 3 runs (72 to 177 atoms): 54 to 614 s each on 16 vCPUs (AMD EPYC).", "r²SCAN+rVV10 single point of a slab in our DFT code, 3 runs (72 to 177 atoms): 74 to 544 s each on 16 vCPUs (AMD EPYC)."]}